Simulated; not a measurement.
{"property": "wetting of a surface by a metal: the energies of its first pseudomorphic layers", "metal": "Ag", "substrate": "Au(100)", "series": ["Whole layers on Au(100), by the metal", "Whole layers of Ag, by the substrate"], "slab": "The slab was cut from the bulk crystal, and its lowest 2 atoms are held. Its cell has 9 atoms.", "method": "Plane-wave PAW DFT, with a dipole correction, a 17×17 k-mesh and 0.15 eV of Gaussian smearing, from which the energies are extrapolated to none. r²SCAN+rVV10 (cutoff 450 eV) chose the structures. PBEsol (420 eV), rev-vdW-DF2 (420 eV) and RPBE (420 eV) relaxed those again wherever they give a value, with no wider search. Each of these has its own lattice constant. In the DFT code each final energy had a search for lower electronic states with collinear spins, which doesn't try every magnetic order. There is no spin–orbit, zero-point or thermal term, and no vibrations were calculated. The free atom is in each method's lowest state, which needn't be the real atom's.", "search": "Each layer has one atom in the face's smallest cell. It was relaxed from each deep hollow of the best stack so far. Each method then relaxed the best again from a shifted start with no symmetry, while the other places may be saddles. The buried layer began as the first, with its atom and the substrate's top one swapped. The face's smallest cell allows nothing with a longer period, such as a slightly denser or looser layer, a dislocation, a ripple, or an alloy or antiferromagnetic order within a layer, any of which could lie lower. The clean face is unreconstructed too, which favours wetting where the real one reconstructs.", "definitions": "A layer's energy is the best stack's with it less the best without it, for each atom, over the unstrained bulk metal. If the first is negative, a whole layer is lower than large islands on this bare surface, so the metal wets it in equilibrium. If it's positive, this pseudomorphic layer alone doesn't wet.", "known_errors": "This method missed our own mark against measurements. In r²SCAN+rVV10 the first layer's sign gave the observed growth in 29 of 35 pairs, and wrongly said 'wets' in 1 and 'does not wet' in 5, while guessing that metals alone are wetted gets 29. Most of the latter misses are cobalt's. Real growth needn't be in equilibrium, and no nitride or carbide was among those pairs. On twelve of their own faces, metals' layers, which should be zero, were within 0.04 eV of it (about 1% of their cohesive energies). The smallest cell can hold a layer that isn't stable. Growing a stack layer by layer can miss a lower one. ", "layers'_energies_over_the_bulk_metal_eV": {"layer 1": {"r²SCAN+rVV10": -0.1, "PBEsol": -0.08, "rev-vdW-DF2": -0.08, "RPBE": -0.06}, "layer 2": {"r²SCAN+rVV10": -0.04, "PBEsol": -0.03, "rev-vdW-DF2": -0.03, "RPBE": -0.03}, "layer 3": {"r²SCAN+rVV10": 0.01, "PBEsol": 0.01, "rev-vdW-DF2": 0.01, "RPBE": 0.01}}, "agreement_on_the_sign": {"layer 1": "all 4 methods agree", "layer 2": "too close to tell, as a value is within 0.04 eV of zero", "layer 3": "too close to tell, as a value is within 0.04 eV of zero"}, "first_layer's_change_of_the_surface_energy_J_per_m2": {"r²SCAN+rVV10": -0.18, "PBEsol": -0.15, "rev-vdW-DF2": -0.15, "RPBE": -0.11}, "first_layer's_binding_against_free_atoms_eV": {"r²SCAN+rVV10": 3.27, "PBEsol": 3.16, "rev-vdW-DF2": 2.84, "RPBE": 2.08}, "first_layer_buried_under_the_substrate's_top_layer_over_lying_on_it_eV": {"r²SCAN+rVV10": -0.13, "PBEsol": -0.1, "rev-vdW-DF2": -0.11, "RPBE": -0.12}, "free_atom's_unpaired_electrons": {"r²SCAN+rVV10": 1.0, "PBEsol": 1.0, "rev-vdW-DF2": 1.0, "RPBE": 1.0}, "bulk_metal_cohesive_energy_eV": {"r²SCAN+rVV10": 3.17, "PBEsol": 3.09, "rev-vdW-DF2": 2.77, "RPBE": 2.02}, "in_r²SCAN+rVV10": {"surface_cell_ang": [[2.9, 0.0], [0.0, 2.9]], "bulk_metal": "fcc, with a = 4.077 Å", "principal_strains_of_the_layers_percent": {"against its own fcc (100)": [0.6, 0.6]}, "clean_slab": {"work_function_eV": 5.17}, "with 1 layer": {"neighbours_beneath_from_the_first_layer_up": ["4 Au at 2.86 Å, and straight above Au at a depth of 4.06 Å"], "bader_charges_from_the_first_layer_up_e": [0.1], "Hirshfeld_moments_from_the_first_layer_up_muB": [0.0], "top_layer's_d_band_centre_within_-10_to_8_eV_of_the_Fermi_level_eV": -4.26, "work_function_eV": 4.36, "atoms_ang": ["Au 0.000 0.000 2.000", "Au 1.450 1.450 4.050", "Au 0.000 0.000 6.101", "Au 1.450 1.450 8.157", "Au 0.000 0.000 10.212", "Au 1.450 1.450 12.268", "Au 0.000 0.000 14.323", "Au 1.450 1.450 16.378", "Au 0.000 0.000 18.450", "Ag 1.450 1.450 20.440"]}, "with 2 layers": {"neighbours_beneath_from_the_first_layer_up": ["4 Au at 2.89 Å, and straight above Au at a depth of 4.11 Å", "4 Ag at 2.86 Å, and straight above Au at a depth of 4.03 Å"], "bader_charges_from_the_first_layer_up_e": [0.14, -0.02], "Hirshfeld_moments_from_the_first_layer_up_muB": [0.0, 0.0], "top_layer's_d_band_centre_within_-10_to_8_eV_of_the_Fermi_level_eV": -4.33, "work_function_eV": 4.22, "atoms_ang": ["Au 0.000 0.000 2.000", "Au 1.450 1.450 4.050", "Au 0.000 0.000 6.100", "Au 1.450 1.450 8.155", "Au 0.000 0.000 10.208", "Au 1.450 1.450 12.262", "Au 0.000 0.000 14.316", "Au 1.450 1.450 16.369", "Au 0.000 0.000 18.439", "Ag 1.450 1.450 20.478", "Ag 2.900 2.900 22.464"]}, "with 3 layers": {"neighbours_beneath_from_the_first_layer_up": ["4 Au at 2.89 Å, and straight above Au at a depth of 4.10 Å", "4 Ag at 2.89 Å, and straight above Au at a depth of 4.07 Å", "4 Ag at 2.86 Å, and straight above Ag at a depth of 4.03 Å"], "bader_charges_from_the_first_layer_up_e": [0.12, 0.03, -0.02], "Hirshfeld_moments_from_the_first_layer_up_muB": [0.0, 0.0, 0.0], "top_layer's_d_band_centre_within_-10_to_8_eV_of_the_Fermi_level_eV": -4.33, "work_function_eV": 4.27, "atoms_ang": ["Au 0.000 0.000 2.000", "Au 1.450 1.450 4.050", "Au 0.002 0.002 6.102", "Au 1.454 1.454 8.156", "Au 0.006 0.006 10.209", "Au 1.458 1.458 12.264", "Au 0.010 0.010 14.317", "Au 1.461 1.461 16.370", "Au 0.012 0.012 18.438", "Ag 1.462 1.462 20.472", "Ag 2.912 2.912 22.506", "Ag 4.362 4.362 24.498"]}, "with the buried layer": {"top_atoms_ang": ["Au 0.000 0.000 14.321", "Au 1.450 1.450 16.391", "Ag 0.000 0.000 18.428", "Au 1.450 1.450 20.430"]}}, "run_times": ["r²SCAN+rVV10 relaxation of a bulk metal in the DFT code, 2 runs (1 atoms): 8 s each on 8 vCPUs (AMD EPYC).", "r²SCAN+rVV10 relaxation of a clean slab (9 atoms): 78 s on 16 vCPUs (AMD EPYC).", "r²SCAN+rVV10 relaxation of whole layers, with the search for lower states, in the DFT code, 4 runs (10 to 12 atoms): 103 to 202 s each on 8 vCPUs (AMD EPYC).", "r²SCAN+rVV10 relaxation of whole layers from a shifted start, with no symmetry, in the DFT code, 8 runs (10 to 12 atoms): 67 to 185 s each on 8 vCPUs (AMD EPYC).", "PBEsol relaxation of a bulk metal in the DFT code, 2 runs (1 atoms): 7 to 8 s each on 8 vCPUs (AMD EPYC).", "PBEsol relaxation of a clean slab (9 atoms): 11 s on 16 vCPUs (AMD EPYC).", "PBEsol relaxation of whole layers, with the search for lower states, in the DFT code, 4 runs (10 to 12 atoms): 49 to 88 s each on 8 vCPUs (AMD EPYC, Intel Xeon).", "PBEsol relaxation of whole layers from a shifted start, with no symmetry, in the DFT code, 4 runs (10 to 12 atoms): 45 to 97 s each on 8 vCPUs (AMD EPYC).", "rev-vdW-DF2 relaxation of a bulk metal in the DFT code, 2 runs (1 atoms): 6 to 7 s each on 8 vCPUs (AMD EPYC).", "rev-vdW-DF2 relaxation of a clean slab (9 atoms): 9 s on 16 vCPUs (AMD EPYC).", "rev-vdW-DF2 relaxation of whole layers, with the search for lower states, in the DFT code, 4 runs (10 to 12 atoms): 43 to 116 s each on 8 vCPUs (AMD EPYC).", "rev-vdW-DF2 relaxation of whole layers from a shifted start, with no symmetry, in the DFT code, 4 runs (10 to 12 atoms): 42 to 70 s each on 8 vCPUs (AMD EPYC).", "RPBE relaxation of a bulk metal in the DFT code, 2 runs (1 atoms): 7 to 8 s each on 8 vCPUs (AMD EPYC).", "RPBE relaxation of a clean slab (9 atoms): 8 s on 16 vCPUs (AMD EPYC).", "RPBE relaxation of whole layers, with the search for lower states, in the DFT code, 4 runs (10 to 12 atoms): 41 to 96 s each on 8 vCPUs (AMD EPYC).", "RPBE relaxation of whole layers from a shifted start, with no symmetry, in the DFT code, 4 runs (10 to 12 atoms): 41 to 111 s each on 8 vCPUs (AMD EPYC).", "r²SCAN+rVV10 single point of a clean slab, with the search for lower states, in the DFT code (9 atoms): 63 s on 16 vCPUs (AMD EPYC).", "r²SCAN+rVV10 states of a free atom in the DFT code (1 atoms): 28 s on 8 vCPUs (AMD EPYC).", "PBEsol single point of a clean slab, with the search for lower states, in the DFT code (9 atoms): 38 s on 16 vCPUs (AMD EPYC).", "PBEsol states of a free atom in the DFT code (1 atoms): 9 s on 8 vCPUs (AMD EPYC).", "rev-vdW-DF2 single point of a clean slab, with the search for lower states, in the DFT code (9 atoms): 39 s on 16 vCPUs (AMD EPYC).", "rev-vdW-DF2 states of a free atom in the DFT code (1 atoms): 23 s on 8 vCPUs (AMD EPYC).", "RPBE single point of a clean slab, with the search for lower states, in the DFT code (9 atoms): 40 s on 16 vCPUs (AMD EPYC).", "RPBE states of a free atom in the DFT code (1 atoms): 10 s on 8 vCPUs (AMD EPYC)."]}